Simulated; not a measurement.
{"material": "P6₃/mmc PtSb(10-11) on P4₂/mnm MgF₂(110)", "family": "metals on semiconductors and insulators", "design": {"substrate": "MgF2", "film": "PtSb", "fit": 1}, "method": "One abrupt interface between two stoichiometric slabs in vacuum, at 0 K, with the film strained to the substrate. Indices are on the axes of each space group's standard setting. Each crystal was relaxed beforehand in r²SCAN+rVV10 in VASP. The learned potential PET-MAD ranked its faces and endings, and with D3 chose the arrangement, and but for magnetic metals and some other magnets set the film's thinning and inner displacements and each slab's far face, which DFT holds as they are. r²SCAN+rVV10 in our DFT code (PAW, 480 eV, dipole correction) relaxed up to 6 Å on each side of the interface, and the same atoms of each slab alone, for up to three pairs of endings. The values are those of the pair with the highest work of separation less the cost of its two cuts, which is the potential's less what the bare slabs gain in DFT. Band edges are those of the unstrained bulk crystals in HSE06, plus any spin–orbit shift from r²SCAN in VASP, lined up by the atoms' potentials in each slab's middle, and followed to the interface along any field there.", "check_against_measurements": {"summary": "The barriers were compared with published measurements on 249 pairs, whatever face was measured and with a pair's two barriers related by its measured gap, and were 0.45 eV off for electrons and 0.53 for holes (root mean square), with the largest misses on wide gaps. Their differences between two substrates under one metal beat predicting none, though for electrons only narrowly without the gaps of over 5 eV, but those between two metals on one substrate didn't: they were 0.44 eV off against 0.38, though 70% of those measured at 0.2 eV or more had the right sign. The works were compared with those of 62 pairs, mostly from liquid drops on ceramics or glass and then raised by 28% (the median by which the solid metals' calculated surface energies exceed their liquids' measured surface tensions), and were 0.76 J/m² too high on average, most of all on nitrides, SiC and diamond, and their differences were worse than predicting none (1.04 against 0.54 J/m²). The dipole is unchecked. Where two metals' barriers were calculated to differ by 0.65 eV or more, the measured difference was typically a third of that, so a ranking of metals is the calculation's, and may not hold in real contacts. The 25 electron barriers that were calculated at 0.6 eV or less, with 1.5 eV or more for holes, were 0.5 eV too low on average. About a fifth of the library was added after this comparison: most of its magnets, ordered alloys and semimetals, every crystal of over 24 atoms, and those with Pr, Nd or a noble gas. Eleven electron barriers with those metals, seven of them Cr's, were then 0.77 eV off, or 0.43 without Cr on BN, which was 2.2 eV too low. Three more were stopped unfinished.", "properties": {"electron barrier": {"bar": "missed, with an error in a change of substrate of 0.63 eV, against a bar of 0.40 and 1.31 for predicting no change", "least_change_taken_as_resolved": "0.65 eV"}, "hole barrier": {"bar": "missed, with an error in a change of substrate of 0.80 eV, against a bar of 0.40 and 1.71 for predicting no change", "least_change_taken_as_resolved": "0.8 eV"}}, "failed": {"a barrier's change between two metals on one substrate": "an error of 0.44 eV, against a bar of 0.40 and 0.38 for predicting no change", "work of separation": "an error in a change of 1.04 J/m², against a bar of 0.45 and 0.54 for predicting no change"}}, "known_limit": "Against measurements of liquid metals on crystals with a gap, this method's works of separation did worse than predicting no change. They are those of ideal, clean faces, and can be many times the measured ones, above all on diamond, SiC and nitrides.", "warnings": ["Nothing tests how far the two crystals would react in time, or whether this interface could be grown. Other faces, endings or oxygen contents can give very different values."], "substrate": {"formula": "MgF2", "space_group": "P4_2/mnm", "lattice_lengths_A": [4.586, 4.586, 3.027], "face": "(110)", "cells_in_the_ending": 1, "outer_planes_before_relaxing": "F, Mg₂F₂ at 1.3 Å, F at 2.6 Å", "on_the_relaxed_bare_face": "each element's outermost atom lies at a depth of 0.0 Å for F and 1.1 Å for Mg", "hse06_gap_eV": 9.63, "r2scan_rvv10_gap_without_spin_orbit_coupling_eV": 8.14, "spin_orbit_coupling_included": false, "bare_ionisation_energy_eV": 11.38, "bare_electron_affinity_eV": 1.74}, "film": {"formula": "PtSb", "space_group": "P6_3/mmc", "lattice_lengths_A": [4.16, 4.16, 5.52], "face": "(10-11)", "cells_in_the_ending": 1, "outer_planes_before_relaxing": "Pt, PtSb at 1.4 Å, Sb at 1.8 Å", "on_the_relaxed_bare_face": "each element's outermost atom lies at a depth of 0.0 Å for Pt and 0.8 Å for Sb", "note": "The lattice lengths are the unstrained crystal's, and the bare levels the strained film's.", "bare_work_function_eV": 4.97}, "fit": "3 cells of PtSb(10-11) on 4 of MgF₂(110), with [01-1-1] along [1-12], in 78.5 Å² and 192 atoms; the film is strained by −1.6% and −3.0% in the plane and +3.4% along its normal", "values": {"electron_barrier_eV": 3.79, "hole_barrier_eV": 5.84, "work_of_separation_J_per_m2": 0.53, "shortest_distance_across_A": 2.89, "interface_dipole_eV": -0.57}, "standard_errors": {}, "definitions": {"electron_barrier_eV": "The substrate's conduction edge less the Fermi level.", "hole_barrier_eV": "The Fermi level less the substrate's valence edge.", "work_of_separation_J_per_m2": "The energy to part the interface into two relaxed slabs, with the film still strained.", "shortest_distance_across_A": "The shortest distance between an atom of the substrate and one of the film.", "interface_dipole_eV": "How far joining raises the film's levels against the substrate's, from where a common vacuum level puts them."}, "search": ["the learned potential PET-MAD, with D3's dispersion, relaxed 32 placings of 2 pairs of endings, and has a work of separation of 0.59 J/m² for this one", "MgF₂ ends, before relaxing and in one cell of its face, in F, Mg₂F₂ at 1.3 Å, F at 2.6 Å", "PtSb ends, before relaxing and in one cell of its face, in Pt, PtSb at 1.4 Å, Sb at 1.8 Å"], "other_endings": ["in the same DFT with PtSb ending in PtSb, Sb at 0.5 Å, Pt at 1.8 Å, which ranks 0.14 J/m² behind: electron barrier 3.38 eV, hole barrier 6.25 eV, dipole −0.43 eV and work of separation 0.40 J/m², with a bare work function of 4.69 eV for PtSb and Sb–F nearest across (its joined cell's furthest atom, of Pt, moved 0.35 Å)"], "bonding": "shortest distance across 2.89 Å (Sb–F, the film's atom first); contacts within 1.17 times their covalent radii and 0.7 Å of both atoms' shortest: Pt–Mg 3.8 per nm² at 2.96–3.09 Å", "structure": {"cell_A": [[6.053, 6.486, 0.0], [-6.053, 6.486, 0.0], [0.0, 0.0, 44.8]], "symbols": "F Mg Mg F F F F Mg Mg F F F F Mg Mg F F F F Mg Mg F F F F Mg Mg F F F F Mg Mg F F F F Mg Mg F F F F Mg Mg F F F F Mg Mg F F F F Mg Mg F F F F Mg Mg F F F F Mg Mg F F F F Mg Mg F F F F Mg Mg F F F F Mg Mg F F F F Mg Mg F F F F Mg Mg F F F F Mg Mg F F F F Mg Mg F F F F Mg Mg F F F F Mg Mg F F F F Mg Mg F F F F Mg Mg F F F F Mg Mg F F F Sb Pt Sb Pt Sb Pt Sb Pt Sb Pt Sb Pt Sb Pt Sb Pt Sb Pt Sb Pt Sb Pt Sb Pt Sb Pt Sb Pt Sb Pt Sb Pt Sb Pt Sb Pt Sb Pt Sb Pt Sb Pt Sb Pt Sb Pt Sb Pt", "substrate_atoms": 144, "positions_from_the_learned_potential_A": [[-3.03, 6.49, 6.78], [-3.02, 9.73, 8.18], [-1.52, 6.49, 7.93], [-1.51, 8.5, 7.97], [-1.51, 10.96, 7.96], [-3.03, 6.48, 9.33], [3.03, 3.25, 10.09], [-3.03, 6.49, 11.3], [-1.51, 9.73, 11.38], [4.54, 5.2, 11.34], [-1.51, 7.77, 11.34], [-3.03, 9.73, 12.64], [-3.03, 6.49, 13.32], [-3.03, 9.73, 14.6], [-1.51, 6.49, 14.6], [-1.51, 8.45, 14.6], [-1.51, 11.01, 14.6], [-3.03, 6.49, 15.88], [-3.03, 9.73, 16.56], [-3.03, 6.49, 17.84], [-1.51, 9.73, 17.84], [4.54, 5.21, 17.84], [-1.51, 7.77, 17.84], [-3.03, 9.73, 19.12], [-3.03, 6.49, 19.81], [-3.03, 9.73, 21.1], [-1.52, 6.49, 21.06], [-1.51, 8.44, 21.1], [-1.51, 11.02, 21.1], [-3.02, 6.49, 22.39], [3.02, 3.24, 23.07], [-3.02, 6.49, 24.34], [-1.51, 9.73, 24.39], [4.53, 5.24, 24.41], [-1.5, 7.74, 24.38], [-3.01, 9.72, 25.61], [-0.0, 0.01, 6.78], [0.0, 3.24, 8.18], [-4.54, 6.49, 7.93], [1.52, 2.02, 7.97], [1.52, 4.47, 7.96], [-0.0, 12.97, 9.33], [-0.0, 3.25, 10.09], [0.0, 0.0, 11.3], [1.51, 3.24, 11.38], [1.51, 5.2, 11.34], [-4.54, 7.77, 11.34], [0.0, 3.24, 12.64], [0.0, 0.0, 13.32], [0.0, 3.24, 14.6], [-4.54, 6.49, 14.6], [1.51, 1.96, 14.6], [1.51, 4.52, 14.6], [0.0, 0.0, 15.88], [0.0, 3.24, 16.56], [0.0, 0.0, 17.84], [1.51, 3.24, 17.84], [1.51, 5.21, 17.84], [-4.54, 7.77, 17.84], [0.0, 3.24, 19.12], [0.0, 0.0, 19.81], [0.0, 3.24, 21.1], [-4.54, 6.49, 21.08], [1.52, 1.96, 21.1], [1.52, 4.53, 21.1], [-0.0, 0.01, 22.39], [-0.0, 3.23, 23.09], [0.0, 12.97, 24.35], [1.52, 3.23, 24.42], [1.49, 5.22, 24.39], [-4.53, 7.73, 24.46], [-0.0, 3.23, 25.63], [-0.0, 6.49, 6.78], [0.0, 9.73, 8.18], [1.51, 6.49, 7.93], [1.52, 8.5, 7.97], [1.52, 10.96, 7.96], [-0.0, 6.48, 9.33], [-0.0, 9.73, 10.09], [0.0, 6.49, 11.3], [1.51, 9.73, 11.38], [-4.54, 5.2, 11.34], [1.51, 7.77, 11.34], [-0.0, 9.73, 12.64], [0.0, 6.49, 13.32], [-0.0, 9.73, 14.6], [1.51, 6.49, 14.6], [1.51, 8.45, 14.6], [1.51, 11.01, 14.6], [0.0, 6.49, 15.88], [-0.0, 9.73, 16.56], [0.0, 6.49, 17.84], [1.51, 9.73, 17.84], [-4.54, 5.21, 17.84], [1.51, 7.77, 17.84], [-0.0, 9.73, 19.12], [0.0, 6.49, 19.81], [0.0, 9.73, 21.09], [1.52, 6.49, 21.06], [1.51, 8.44, 21.1], [1.52, 11.02, 21.1], [-0.0, 6.48, 22.34], [-0.0, 9.74, 23.06], [0.0, 6.5, 24.24], [1.51, 9.73, 24.39], [-4.53, 5.23, 24.41], [1.5, 7.74, 24.37], [-0.0, 9.72, 25.6], [3.02, 6.49, 6.78], [-3.02, 3.24, 8.18], [4.54, 6.49, 7.93], [-1.51, 2.02, 7.97], [-1.51, 4.47, 7.96], [3.02, 6.48, 9.33], [-3.03, 3.25, 10.09], [3.03, 6.49, 11.3], [-1.51, 3.24, 11.38], [-1.51, 5.2, 11.34], [4.54, 7.77, 11.34], [3.03, 9.73, 12.64], [3.03, 6.49, 13.32], [3.03, 9.73, 14.6], [4.54, 6.49, 14.6], [-1.51, 1.96, 14.6], [-1.51, 4.52, 14.6], [3.03, 6.49, 15.88], [3.03, 9.73, 16.56], [3.03, 6.49, 17.84], [-1.51, 3.24, 17.84], [-1.51, 5.21, 17.84], [4.54, 7.77, 17.84], [3.03, 9.73, 19.12], [3.03, 6.49, 19.81], [-3.02, 3.24, 21.1], [4.54, 6.49, 21.08], [-1.51, 1.96, 21.1], [-1.51, 4.53, 21.11], [3.02, 6.49, 22.38], [-3.02, 3.24, 23.07], [3.02, 6.49, 24.33], [-1.52, 3.23, 24.42], [-1.48, 5.22, 24.4], [4.53, 7.73, 24.46], [3.01, 9.73, 25.61], [1.97, 10.78, 38.02], [-0.05, 8.98, 37.52], [1.97, 7.3, 37.54], [-0.05, 11.42, 36.21], [-0.05, 9.04, 34.89], [1.97, 7.25, 34.7], [-4.08, 5.44, 34.41], [1.97, 9.54, 33.1], [1.97, 7.15, 31.82], [-4.09, 5.38, 31.6], [-0.04, 10.04, 31.28], [-0.05, 7.64, 29.97], [-4.08, 5.25, 28.78], [-0.04, 9.96, 28.54], [2.0, 8.28, 28.07], [-0.03, 12.41, 27.26], [-0.05, 4.29, 38.02], [-2.07, 2.49, 37.52], [-0.05, 0.81, 37.54], [-2.07, 4.93, 36.21], [-2.07, 2.55, 34.89], [-0.05, 0.76, 34.7], [-0.05, 5.44, 34.41], [-0.05, 3.05, 33.1], [-0.05, 0.69, 31.8], [-0.04, 5.37, 31.58], [-2.06, 3.57, 31.29], [3.98, 7.65, 29.98], [-0.04, 5.3, 28.68], [-2.04, 3.49, 28.56], [-0.03, 1.85, 28.0], [-2.14, 5.9, 27.2], [3.98, 4.29, 38.02], [1.97, 2.49, 37.52], [-2.07, 7.3, 37.54], [1.96, 4.93, 36.21], [1.97, 2.55, 34.89], [-2.06, 7.25, 34.7], [3.99, 5.44, 34.41], [-2.06, 9.54, 33.1], [-2.06, 7.15, 31.82], [4.0, 5.38, 31.6], [1.97, 3.57, 31.29], [-4.09, 7.66, 29.98], [4.0, 5.26, 28.77], [1.97, 3.5, 28.56], [-2.07, 8.28, 28.07], [2.04, 5.91, 27.2]], "relaxed_positions_A": [[-3.03, 6.49, 6.78], [-3.02, 9.73, 8.18], [-1.52, 6.49, 7.93], [-1.51, 8.5, 7.97], [-1.51, 10.96, 7.96], [-3.03, 6.48, 9.33], [3.03, 3.25, 10.09], [-3.03, 6.49, 11.3], [-1.51, 9.73, 11.38], [4.54, 5.2, 11.34], [-1.51, 7.77, 11.34], [-3.03, 9.73, 12.64], [-3.03, 6.49, 13.32], [-3.03, 9.73, 14.6], [-1.51, 6.49, 14.6], [-1.51, 8.45, 14.6], [-1.51, 11.01, 14.6], [-3.03, 6.49, 15.88], [-3.03, 9.73, 16.56], [-3.03, 6.49, 17.84], [-1.51, 9.73, 17.84], [4.54, 5.21, 17.84], [-1.51, 7.77, 17.84], [-3.03, 9.73, 19.12], [-3.03, 6.49, 19.81], [-3.03, 9.74, 21.11], [-1.52, 6.5, 21.07], [-1.51, 8.46, 21.09], [-1.51, 11.03, 21.1], [-3.02, 6.51, 22.38], [3.02, 3.26, 23.08], [-3.02, 6.53, 24.33], [-1.51, 9.78, 24.42], [4.53, 5.28, 24.38], [-1.5, 7.78, 24.39], [-3.02, 9.8, 25.63], [-0.0, 0.01, 6.78], [0.0, 3.24, 8.18], [-4.54, 6.49, 7.93], [1.52, 2.02, 7.97], [1.52, 4.47, 7.96], [-0.0, 12.97, 9.33], [-0.0, 3.25, 10.09], [0.0, 0.0, 11.3], [1.51, 3.24, 11.38], [1.51, 5.2, 11.34], [-4.54, 7.77, 11.34], [0.0, 3.24, 12.64], [0.0, 0.0, 13.32], [0.0, 3.24, 14.6], [-4.54, 6.49, 14.6], [1.51, 1.96, 14.6], [1.51, 4.52, 14.6], [0.0, 0.0, 15.88], [0.0, 3.24, 16.56], [0.0, 0.0, 17.84], [1.51, 3.24, 17.84], [1.51, 5.21, 17.84], [-4.54, 7.77, 17.84], [0.0, 3.24, 19.12], [0.0, 0.0, 19.81], [-0.0, 3.25, 21.11], [-4.54, 6.5, 21.08], [1.51, 1.97, 21.09], [1.51, 4.54, 21.1], [-0.0, 0.04, 22.39], [0.0, 3.24, 23.08], [-0.0, 13.02, 24.34], [1.51, 3.27, 24.43], [1.49, 5.26, 24.36], [-4.53, 7.77, 24.45], [-0.0, 3.29, 25.64], [-0.0, 6.49, 6.78], [0.0, 9.73, 8.18], [1.51, 6.49, 7.93], [1.52, 8.5, 7.97], [1.52, 10.96, 7.96], [-0.0, 6.48, 9.33], [-0.0, 9.73, 10.09], [0.0, 6.49, 11.3], [1.51, 9.73, 11.38], [-4.54, 5.2, 11.34], [1.51, 7.77, 11.34], [0.0, 9.73, 12.64], [0.0, 6.49, 13.32], [0.0, 9.73, 14.6], [1.51, 6.49, 14.6], [1.51, 8.45, 14.6], [1.51, 11.01, 14.6], [0.0, 6.49, 15.88], [0.0, 9.73, 16.56], [0.0, 6.49, 17.84], [1.51, 9.73, 17.84], [-4.54, 5.21, 17.84], [1.51, 7.77, 17.84], [0.0, 9.73, 19.12], [0.0, 6.49, 19.81], [-0.0, 9.74, 21.11], [1.52, 6.5, 21.07], [1.51, 8.46, 21.09], [1.51, 11.03, 21.1], [0.0, 6.51, 22.35], [-0.0, 9.76, 23.07], [0.0, 6.53, 24.27], [1.51, 9.78, 24.42], [-4.53, 5.28, 24.38], [1.5, 7.78, 24.39], [0.0, 9.8, 25.62], [3.02, 6.49, 6.78], [-3.02, 3.24, 8.18], [4.54, 6.49, 7.93], [-1.51, 2.02, 7.97], [-1.51, 4.47, 7.96], [3.02, 6.48, 9.33], [-3.03, 3.25, 10.09], [3.03, 6.49, 11.3], [-1.51, 3.24, 11.38], [-1.51, 5.2, 11.34], [4.54, 7.77, 11.34], [3.03, 9.73, 12.64], [3.03, 6.49, 13.32], [3.03, 9.73, 14.6], [4.54, 6.49, 14.6], [-1.51, 1.96, 14.6], [-1.51, 4.52, 14.6], [3.03, 6.49, 15.88], [3.03, 9.73, 16.56], [3.03, 6.49, 17.84], [-1.51, 3.24, 17.84], [-1.51, 5.21, 17.84], [4.54, 7.77, 17.84], [3.03, 9.73, 19.12], [3.03, 6.49, 19.81], [-3.03, 3.25, 21.11], [4.54, 6.5, 21.08], [-1.51, 1.97, 21.09], [-1.51, 4.54, 21.1], [3.02, 6.51, 22.38], [-3.02, 3.26, 23.08], [3.02, 6.53, 24.33], [-1.51, 3.27, 24.43], [-1.49, 5.26, 24.36], [4.52, 7.77, 24.45], [3.02, 9.8, 25.63], [1.97, 10.73, 38.06], [-0.05, 8.93, 37.56], [1.97, 7.25, 37.57], [-0.05, 11.37, 36.25], [-0.04, 8.99, 34.93], [1.98, 7.21, 34.73], [-4.08, 5.4, 34.44], [1.98, 9.49, 33.14], [1.97, 7.09, 31.83], [-4.09, 5.28, 31.63], [-0.04, 9.93, 31.31], [-0.04, 7.5, 29.99], [-4.08, 5.17, 28.72], [-0.04, 9.87, 28.64], [2.0, 8.16, 28.09], [-0.04, 12.28, 27.21], [-0.05, 4.25, 38.06], [-2.06, 2.45, 37.56], [-0.05, 0.77, 37.57], [-2.06, 4.89, 36.25], [-2.06, 2.51, 34.93], [-0.04, 0.72, 34.73], [-0.04, 5.4, 34.44], [-0.04, 3.01, 33.14], [-0.04, 0.62, 31.82], [-0.04, 5.29, 31.63], [-2.05, 3.47, 31.31], [3.98, 7.53, 30.02], [-0.04, 5.21, 28.59], [-2.04, 3.41, 28.65], [-0.04, 1.7, 28.05], [-2.14, 5.8, 27.17], [3.99, 4.25, 38.06], [1.97, 2.45, 37.56], [-2.06, 7.25, 37.57], [1.97, 4.89, 36.25], [1.98, 2.51, 34.93], [-2.06, 7.21, 34.73], [3.99, 5.4, 34.44], [-2.06, 9.49, 33.14], [-2.06, 7.09, 31.83], [4.0, 5.28, 31.62], [1.97, 3.48, 31.32], [-4.07, 7.53, 30.02], [4.0, 5.17, 28.71], [1.96, 3.41, 28.65], [-2.09, 8.16, 28.09], [2.05, 5.8, 27.17]], "largest_force_eV_per_A": 0.07}, "run_times": ["structure search with the learned potential PET-MAD and D3 (192 atoms): 384 s on 16 vCPUs (AMD EPYC).", "r²SCAN+rVV10 potentials and edges of a bulk crystal in our DFT code (6 atoms): 3 s on 16 vCPUs (AMD EPYC).", "HSE06 band edges of a bulk crystal in our DFT code (6 atoms): 5 s on 16 vCPUs (Intel Xeon).", "r²SCAN+rVV10 relaxation of a slab in our DFT code, 5 runs (48 to 192 atoms): 58 to 749 s each on 16 vCPUs (AMD EPYC).", "r²SCAN+rVV10 single point of a slab in our DFT code, 5 runs (48 to 192 atoms): 54 to 594 s each on 16 vCPUs (AMD EPYC, Intel Xeon)."]}